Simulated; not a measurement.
{"material": "Pm-3m SrTl(100) on F-43m ZnTe(100)", "family": "metals on semiconductors and insulators", "design": {"substrate": "ZnTe", "film": "SrTl", "fit": 1}, "method": "One abrupt interface between two stoichiometric slabs in vacuum, at 0 K, with the film strained to the substrate. Indices are on the axes of each space group's standard setting. Each crystal was relaxed beforehand in r²SCAN+rVV10 in VASP. The learned potential PET-MAD ranked its faces and endings, and with D3 chose the arrangement, and but for magnetic metals and some other magnets set the film's thinning and inner displacements and each slab's far face, which DFT holds as they are. r²SCAN+rVV10 in our DFT code (PAW, 480 eV, dipole correction) relaxed up to 6 Å on each side of the interface, and the same atoms of each slab alone, for up to three pairs of endings. The values are those of the pair with the highest work of separation less the cost of its two cuts, which is the potential's less what the bare slabs gain in DFT. Band edges are those of the unstrained bulk crystals in HSE06, plus any spin–orbit shift from r²SCAN in VASP, lined up by the atoms' potentials in each slab's middle, and followed to the interface along any field there.", "check_against_measurements": {"summary": "The barriers were compared with published measurements on 249 pairs, whatever face was measured and with a pair's two barriers related by its measured gap, and were 0.45 eV off for electrons and 0.53 for holes (root mean square), with the largest misses on wide gaps. Their differences between two substrates under one metal beat predicting none, though for electrons only narrowly without the gaps of over 5 eV, but those between two metals on one substrate didn't: they were 0.44 eV off against 0.38, though 70% of those measured at 0.2 eV or more had the right sign. The works were compared with those of 62 pairs, mostly from liquid drops on ceramics or glass and then raised by 28% (the median by which the solid metals' calculated surface energies exceed their liquids' measured surface tensions), and were 0.76 J/m² too high on average, most of all on nitrides, SiC and diamond, and their differences were worse than predicting none (1.04 against 0.54 J/m²). The dipole is unchecked. Where two metals' barriers were calculated to differ by 0.65 eV or more, the measured difference was typically a third of that, so a ranking of metals is the calculation's, and may not hold in real contacts. The 25 electron barriers that were calculated at 0.6 eV or less, with 1.5 eV or more for holes, were 0.5 eV too low on average. About a fifth of the library was added after this comparison: most of its magnets, ordered alloys and semimetals, every crystal of over 24 atoms, and those with Pr, Nd or a noble gas. Eleven electron barriers with those metals, seven of them Cr's, were then 0.77 eV off, or 0.43 without Cr on BN, which was 2.2 eV too low. Three more were stopped unfinished.", "properties": {"electron barrier": {"bar": "missed, with an error in a change of substrate of 0.63 eV, against a bar of 0.40 and 1.31 for predicting no change", "least_change_taken_as_resolved": "0.65 eV"}, "hole barrier": {"bar": "missed, with an error in a change of substrate of 0.80 eV, against a bar of 0.40 and 1.71 for predicting no change", "least_change_taken_as_resolved": "0.8 eV"}}, "failed": {"a barrier's change between two metals on one substrate": "an error of 0.44 eV, against a bar of 0.40 and 0.38 for predicting no change", "work of separation": "an error in a change of 1.04 J/m², against a bar of 0.45 and 0.54 for predicting no change"}}, "known_limit": "Against measurements of liquid metals on crystals with a gap, this method's works of separation did worse than predicting no change. They are those of ideal, clean faces, and can be many times the measured ones, above all on diamond, SiC and nitrides. Our DFT code often warns that a k-mesh, which is shifted off Γ, lacks the crystal's symmetry. For 107 bulk crystals with that warning, the HSE06 gaps were within 0.1 eV of VASP's. Its effect on the slabs is untested.", "warnings": ["Nothing tests how far the two crystals would react in time, or whether this interface could be grown. Other faces, endings or oxygen contents can give very different values."], "caution": "Some of these results are doubtful; see the notes after them.", "substrate": {"formula": "ZnTe", "space_group": "F-43m", "lattice_lengths_A": [6.085, 6.085, 6.085], "face": "(100)", "cells_in_the_ending": 2, "outer_planes_before_relaxing": "Zn, Te₂ at 1.5 Å", "on_the_relaxed_bare_face": "each element's outermost atom lies at a depth of 0.0 Å for Zn and 0.0 Å for Te", "hse06_gap_eV": 2.03, "r2scan_rvv10_gap_without_spin_orbit_coupling_eV": 1.83, "spin_orbit_coupling_included": true, "bare_ionisation_energy_eV": 5.19, "bare_electron_affinity_eV": 3.15}, "film": {"formula": "SrTl", "space_group": "Pm-3m", "lattice_lengths_A": [4.033, 4.033, 4.033], "face": "(100)", "cells_in_the_ending": 1, "outer_planes_before_relaxing": "Sr, Tl at 2.0 Å", "on_the_relaxed_bare_face": "each element's outermost atom lies at a depth of 0.0 Å for Sr and 1.8 Å for Tl", "note": "The lattice lengths are the unstrained crystal's, and the bare levels the strained film's.", "bare_work_function_eV": 2.59}, "fit": "9 cells of SrTl(100) on 8 of ZnTe(100), with [001] along [001], in 148.1 Å² and 150 atoms; the film is strained by +0.6% and +0.6% in the plane and −0.5% along its normal", "values": {"electron_barrier_eV": 0.72, "hole_barrier_eV": 1.31, "work_of_separation_J_per_m2": 1.21, "shortest_distance_across_A": 2.81, "interface_dipole_eV": -1.28}, "standard_errors": {}, "definitions": {"electron_barrier_eV": "The substrate's conduction edge less the Fermi level.", "hole_barrier_eV": "The Fermi level less the substrate's valence edge.", "work_of_separation_J_per_m2": "The energy to part the interface into two relaxed slabs, with the film still strained.", "shortest_distance_across_A": "The shortest distance between an atom of the substrate and one of the film.", "interface_dipole_eV": "How far joining raises the film's levels against the substrate's, from where a common vacuum level puts them."}, "search": ["the learned potential PET-MAD, with D3's dispersion, relaxed 32 placings of 4 pairs of endings, and has a work of separation of 1.30 J/m² for this one", "ZnTe(100) is made neutral by a partly filled outer plane, and ends, before relaxing and in 2 cells of its face, in Zn, Te₂ at 1.5 Å", "SrTl ends, before relaxing and in one cell of its face, in Sr, Tl at 2.0 Å"], "other_endings": ["in the same DFT with ZnTe ending in Te, Zn₂ at 1.5 Å, which ranks 0.09 J/m² behind: electron barrier 1.03 eV, hole barrier 1.00 eV, dipole −2.58 eV and work of separation 1.34 J/m², with a bare ionisation energy of 6.17 eV for ZnTe and Sr–Te nearest across (its joined cell's furthest atom, of Te, moved 1.88 Å; less sure, for a rearranged joined cell and the start of a reaction or of mixing)", "in the same DFT with SrTl ending in Tl, Sr at 2.0 Å, which ranks 0.46 J/m² behind: electron barrier 1.34 eV, hole barrier 0.70 eV, dipole −0.52 eV and work of separation 0.75 J/m², with a bare work function of 3.97 eV for SrTl and Tl–Zn nearest across (its joined cell's furthest atom, of Tl, moved 0.95 Å; less sure, for a rearranged bare slab and a slab that may have changed form)"], "bonding": "shortest distance across 2.81 Å (Tl–Zn, the film's atom first); contacts within 1.17 times their covalent radii and 0.7 Å of both atoms' shortest: Tl–Zn 0.7 per nm² at 2.81 Å, Sr–Zn 10.8 per nm² at 3.08–3.68 Å, Sr–Te 12.8 per nm² at 3.14–3.72 Å", "structure": {"cell_A": [[8.606, 8.606, 0.0], [-8.606, 8.606, 0.0], [0.0, 0.0, 40.96]], "symbols": "Zn Te Te Zn Zn Te Te Zn Zn Te Te Zn Zn Te Te Zn Zn Te Te Zn Zn Te Te Zn Zn Te Te Zn Zn Te Te Zn Zn Te Te Zn Zn Te Te Zn Zn Te Te Zn Zn Te Te Zn Zn Te Te Zn Zn Te Te Zn Zn Te Te Zn Zn Te Te Zn Zn Te Te Zn Zn Te Te Zn Zn Te Te Zn Zn Te Te Zn Zn Te Te Zn Zn Te Te Zn Zn Te Te Zn Zn Te Te Zn Tl Sr Tl Sr Tl Sr Tl Sr Tl Sr Tl Sr Tl Sr Tl Sr Tl Sr Tl Sr Tl Sr Tl Sr Tl Sr Tl Sr Tl Sr Tl Sr Tl Sr Tl Sr Tl Sr Tl Sr Tl Sr Tl Sr Tl Sr Tl Sr Tl Sr Tl Sr Tl Sr", "substrate_atoms": 96, "positions_from_the_learned_potential_A": [[-4.31, 4.31, 6.53], [0.0, 6.18, 6.57], [0.0, 2.44, 6.58], [-2.15, 6.45, 8.16], [-2.15, 2.15, 8.17], [-2.16, 4.3, 9.7], [2.17, 4.3, 9.7], [-4.3, 4.3, 11.23], [0.0, 4.3, 11.23], [0.0, 6.45, 12.75], [0.0, 2.15, 12.75], [-2.15, 6.45, 14.27], [-2.15, 2.15, 14.27], [-2.15, 4.3, 15.79], [2.15, 4.3, 15.79], [-4.3, 4.3, 17.31], [0.0, 4.3, 17.31], [-0.05, 6.47, 18.82], [-0.1, 2.15, 18.84], [-2.17, 6.46, 20.36], [6.45, 10.72, 20.55], [-2.02, 4.39, 22.01], [2.21, 4.33, 21.63], [0.48, 3.15, 23.29], [-0.0, 0.01, 6.53], [-4.3, 10.48, 6.57], [-4.3, 6.74, 6.58], [-6.45, 10.76, 8.16], [-6.45, 6.46, 8.17], [-6.47, 8.61, 9.7], [-2.14, 8.61, 9.7], [-8.61, 8.61, 11.23], [-4.3, 8.61, 11.23], [-4.3, 10.76, 12.75], [-4.3, 6.45, 12.75], [2.15, 2.15, 14.27], [-6.45, 6.45, 14.27], [-6.45, 8.61, 15.79], [-2.15, 8.61, 15.79], [-8.61, 8.61, 17.31], [-4.3, 8.61, 17.31], [-4.23, 10.76, 18.83], [-4.27, 6.45, 18.81], [-6.46, 10.7, 20.12], [2.13, 14.98, 20.18], [-6.59, 8.56, 21.68], [-2.26, 8.56, 22.0], [-4.68, 8.77, 23.41], [-0.0, 8.61, 6.53], [4.31, 10.48, 6.57], [4.3, 6.74, 6.58], [2.16, 10.76, 8.16], [2.15, 6.46, 8.17], [2.14, 8.61, 9.7], [6.47, 8.61, 9.7], [0.0, 8.61, 11.23], [4.3, 8.61, 11.23], [4.3, 10.76, 12.75], [4.3, 6.45, 12.75], [2.15, 10.76, 14.27], [2.15, 6.45, 14.27], [2.15, 8.61, 15.79], [6.45, 8.61, 15.79], [0.0, 8.61, 17.31], [4.3, 8.61, 17.31], [4.37, 10.74, 18.88], [4.38, 6.48, 18.9], [2.16, 10.67, 20.25], [2.13, 6.63, 20.19], [1.95, 8.62, 21.94], [6.42, 8.68, 22.33], [3.81, 6.23, 22.96], [4.3, 4.31, 6.53], [0.0, 14.78, 6.57], [0.0, 11.05, 6.58], [-2.15, 15.06, 8.16], [-2.15, 10.76, 8.17], [-2.16, 12.91, 9.7], [2.17, 12.91, 9.7], [4.3, 4.3, 11.23], [0.0, 12.91, 11.23], [0.0, 15.06, 12.75], [0.0, 10.76, 12.75], [6.45, 6.45, 14.27], [-2.15, 10.76, 14.27], [-2.15, 12.91, 15.79], [2.15, 12.91, 15.79], [4.3, 4.3, 17.31], [0.0, 12.91, 17.31], [-0.1, 15.06, 18.87], [-0.03, 10.75, 18.84], [6.47, 6.5, 20.62], [-2.13, 10.74, 20.42], [-2.04, 12.81, 22.09], [2.39, 12.86, 21.75], [0.66, 14.43, 23.18], [-2.09, 5.91, 34.43], [-4.97, 5.91, 32.49], [-2.1, 5.92, 30.55], [-4.93, 5.95, 28.36], [-1.99, 5.8, 26.43], [-4.57, 5.69, 24.09], [0.77, 8.78, 34.43], [-2.1, 8.78, 32.49], [0.77, 8.79, 30.55], [-2.11, 8.77, 28.62], [0.89, 8.73, 26.47], [-2.1, 8.84, 25.12], [3.64, 11.65, 34.43], [0.77, 11.65, 32.49], [3.64, 11.65, 30.55], [0.77, 11.62, 28.44], [3.42, 11.73, 26.33], [0.55, 11.27, 23.94], [0.77, 3.04, 34.43], [-2.1, 3.05, 32.49], [0.77, 3.05, 30.55], [-2.11, 3.07, 28.54], [0.8, 3.29, 26.2], [-2.21, 2.77, 24.72], [3.64, 5.91, 34.43], [0.77, 5.91, 32.49], [3.64, 5.92, 30.55], [0.75, 5.92, 28.44], [3.44, 5.94, 26.38], [0.29, 6.35, 23.69], [6.51, 8.78, 34.43], [3.64, 8.78, 32.49], [6.51, 8.79, 30.55], [3.61, 8.8, 28.53], [6.49, 8.77, 26.81], [3.76, 8.83, 24.58], [-4.96, 8.78, 34.43], [-7.83, 8.78, 32.49], [-4.97, 8.79, 30.55], [-7.79, 8.78, 28.45], [-5.1, 8.76, 26.21], [-8.02, 8.76, 24.51], [-2.09, 11.65, 34.43], [-4.97, 11.65, 32.49], [-2.1, 11.65, 30.55], [-4.98, 11.61, 28.38], [-2.04, 11.79, 26.56], [-4.75, 11.87, 24.24], [0.77, 14.52, 34.43], [-2.1, 14.52, 32.49], [0.77, 14.52, 30.55], [-2.1, 14.51, 28.55], [0.91, 14.29, 26.21], [-2.12, 14.71, 24.67]], "relaxed_positions_A": [[-4.31, 4.31, 6.53], [0.0, 6.18, 6.57], [0.0, 2.44, 6.58], [-2.15, 6.45, 8.16], [-2.15, 2.15, 8.17], [-2.16, 4.3, 9.7], [2.17, 4.3, 9.7], [-4.3, 4.3, 11.23], [0.0, 4.3, 11.23], [0.0, 6.45, 12.75], [0.0, 2.15, 12.75], [-2.15, 6.45, 14.27], [-2.15, 2.15, 14.27], [-2.15, 4.3, 15.79], [2.15, 4.3, 15.79], [-4.3, 4.3, 17.31], [0.0, 4.3, 17.31], [-0.06, 6.46, 18.8], [-0.1, 2.15, 18.83], [-2.18, 6.46, 20.37], [6.45, 10.73, 20.57], [-2.04, 4.39, 21.99], [2.23, 4.31, 21.63], [0.48, 3.02, 23.22], [-0.0, 0.01, 6.53], [-4.3, 10.48, 6.57], [-4.3, 6.74, 6.58], [-6.45, 10.76, 8.16], [-6.45, 6.46, 8.17], [-6.47, 8.61, 9.7], [-2.14, 8.61, 9.7], [-8.61, 8.61, 11.23], [-4.3, 8.61, 11.23], [-4.3, 10.76, 12.75], [-4.3, 6.45, 12.75], [2.15, 2.15, 14.27], [-6.45, 6.45, 14.27], [-6.45, 8.61, 15.79], [-2.15, 8.61, 15.79], [-8.61, 8.61, 17.31], [-4.3, 8.61, 17.31], [-4.24, 10.76, 18.81], [-4.27, 6.45, 18.78], [-6.46, 10.69, 20.15], [2.14, 15.0, 20.17], [-6.61, 8.55, 21.67], [-2.29, 8.56, 21.97], [-4.72, 8.83, 23.46], [-0.0, 8.61, 6.53], [4.31, 10.48, 6.57], [4.3, 6.74, 6.58], [2.16, 10.76, 8.16], [2.15, 6.46, 8.17], [2.14, 8.61, 9.7], [6.47, 8.61, 9.7], [0.0, 8.61, 11.23], [4.3, 8.61, 11.23], [4.3, 10.76, 12.75], [4.3, 6.45, 12.75], [2.15, 10.76, 14.27], [2.15, 6.45, 14.27], [2.15, 8.61, 15.79], [6.45, 8.61, 15.79], [0.0, 8.61, 17.31], [4.3, 8.61, 17.31], [4.36, 10.74, 18.87], [4.37, 6.48, 18.88], [2.15, 10.67, 20.26], [2.12, 6.6, 20.2], [1.94, 8.61, 21.91], [6.41, 8.66, 22.29], [3.92, 6.23, 22.86], [4.3, 4.31, 6.53], [0.0, 14.78, 6.57], [0.0, 11.05, 6.58], [-2.15, 15.06, 8.16], [-2.15, 10.76, 8.17], [-2.16, 12.91, 9.7], [2.17, 12.91, 9.7], [4.3, 4.3, 11.23], [0.0, 12.91, 11.23], [0.0, 15.06, 12.75], [0.0, 10.76, 12.75], [6.45, 6.45, 14.27], [-2.15, 10.76, 14.27], [-2.15, 12.91, 15.79], [2.15, 12.91, 15.79], [4.3, 4.3, 17.31], [0.0, 12.91, 17.31], [-0.1, 15.06, 18.85], [-0.04, 10.75, 18.83], [6.46, 6.5, 20.61], [-2.15, 10.74, 20.44], [-2.05, 12.83, 22.06], [2.35, 12.88, 21.73], [0.59, 14.47, 23.12], [-2.09, 5.91, 34.39], [-4.96, 5.92, 32.45], [-2.09, 5.92, 30.5], [-4.91, 5.96, 28.33], [-1.97, 5.8, 26.41], [-4.59, 5.66, 24.14], [0.78, 8.78, 34.39], [-2.09, 8.79, 32.45], [0.77, 8.79, 30.5], [-2.1, 8.78, 28.59], [0.87, 8.76, 26.48], [-2.1, 8.84, 25.1], [3.65, 11.65, 34.39], [0.78, 11.66, 32.45], [3.64, 11.66, 30.5], [0.77, 11.62, 28.45], [3.44, 11.66, 26.32], [0.59, 11.34, 24.05], [0.78, 3.05, 34.39], [-2.09, 3.05, 32.45], [0.77, 3.05, 30.5], [-2.11, 3.07, 28.52], [0.79, 3.28, 26.32], [-2.19, 2.79, 24.75], [3.65, 5.91, 34.39], [0.78, 5.92, 32.45], [3.64, 5.92, 30.5], [0.74, 5.94, 28.43], [3.56, 6.0, 26.61], [0.36, 6.29, 23.78], [6.52, 8.78, 34.39], [3.64, 8.79, 32.45], [6.51, 8.79, 30.5], [3.61, 8.84, 28.55], [6.46, 8.77, 26.81], [3.72, 8.77, 24.63], [-4.96, 8.78, 34.39], [-7.83, 8.79, 32.45], [-4.96, 8.79, 30.5], [-7.79, 8.79, 28.43], [-5.1, 8.77, 26.24], [-8.01, 8.74, 24.55], [-2.09, 11.65, 34.39], [-4.96, 11.66, 32.45], [-2.09, 11.66, 30.5], [-4.95, 11.59, 28.38], [-2.0, 11.79, 26.54], [-4.76, 11.96, 24.37], [0.78, 14.52, 34.39], [-2.09, 14.52, 32.45], [0.77, 14.53, 30.5], [-2.07, 14.51, 28.55], [0.89, 14.26, 26.35], [-2.11, 14.71, 24.71]], "largest_force_eV_per_A": 0.026}, "notes_on_the_results": {"warnings": ["ZnTe's bare levels, and so the dipole, are those of its partly filled plane, and may be far from a real surface's. So may the line-up, where the crystals hardly bond.", "The joined cell has rearranged, moving an atom of Zn in ZnTe by 2.5 Å, and another search could end elsewhere.", "Alone, the slab of ZnTe has rearranged, moving an atom of Zn by 1.4 Å. Its bare levels are that slab's, and the work is measured against it."]}, "run_times": ["structure search with the learned potential PET-MAD and D3 (150 atoms): 433 s on 16 vCPUs (AMD EPYC).", "r²SCAN+rVV10 potentials and edges of a bulk crystal in our DFT code (2 atoms): 4 s on 16 vCPUs (AMD EPYC).", "HSE06 band edges of a bulk crystal in our DFT code (2 atoms): 26 s on 16 vCPUs (Intel Xeon).", "r²SCAN+rVV10 relaxation of a slab in our DFT code, 5 runs (96 to 150 atoms): 76 to 850 s each on 16 vCPUs (AMD EPYC).", "r²SCAN+rVV10 single point of a slab in our DFT code, 3 runs (150 atoms): 427 to 538 s each on 60 vCPUs (AMD EPYC, Intel Xeon).", "r²SCAN+rVV10 single point of a slab in our DFT code, 3 runs (54 to 96 atoms): 64 to 223 s each on 16 vCPUs (AMD EPYC).", "r²SCAN+rVV10 relaxation of a slab in our DFT code (54 atoms): 203 s on 16 vCPUs (AMD EPYC).", "r²SCAN+rVV10 single point of a slab in our DFT code (54 atoms): 259 s on 16 vCPUs (AMD EPYC).", "r²SCAN+rVV10 relaxation of a slab in our DFT code (54 atoms): 133 s on 16 vCPUs (AMD EPYC)."]}